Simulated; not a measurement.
{"material": "MgAg3", "structure_type": "space group Pm-3m", "space_group": "Pm-3m (221)", "method": "Plane-wave PAW DFT, on a perfect, fully ordered crystal. r²SCAN, PBEsol and RPBE each relaxed it at 0 K within its space group, and searched its primitive cell for a lower electronic or magnetic state. Each keeps its own lattice. The main method is r²SCAN, whose lattice and moments any further method takes, with no such search. Spin–orbit coupling is left out unless it's named. The values are thermal means at 295 K over the interpolated bands' Fermi surface, of both spins. ρλ is the resistivity times the mean free path if every state has the same path, and at equal specularity and reflection a lower one usually means that walls and grain boundaries cost less. Its mean is that of the mean conductivity. The ballistic conductance is per area of the named plane. Sheets are counted in the double-zone scheme where the space group sticks bands together. These values have no lab check of their own.", "conventional_cell_by_method": {"r²SCAN": {"a_A": 4.1192}, "PBEsol": {"a_A": 4.0791}, "RPBE": {"a_A": 4.2201}}, "primitive_cell_in_r²SCAN": {"vectors_A": [[4.1192, 0.0, 0.0], [0.0, 4.1192, 0.0], [0.0, 0.0, 4.1192]], "fractional_sites": [["Mg", 0.0, 0.0, 0.0], ["Ag", 0.0, 0.5, 0.5], ["Ag", 0.5, 0.0, 0.5], ["Ag", 0.5, 0.5, 0.0]]}, "by_method": {"r²SCAN": {"rho_lambda_1e-16_ohm_m2": 8.6, "ballistic_conductance_1e15_S_m2": {"(001)": 0.835, "(110)": 0.899, "(111)": 0.879, "mean over all planes": 0.872}, "area_of_both_spins_per_A2": 35.6, "mean_speed_1e5_m_s": 14.1, "states_per_eV_and_atom": 0.277}, "PBEsol": {"rho_lambda_1e-16_ohm_m2": 8.57, "ballistic_conductance_1e15_S_m2": {"(001)": 0.837, "(110)": 0.902, "(111)": 0.882, "mean over all planes": 0.875}, "area_of_both_spins_per_A2": 35.7, "mean_speed_1e5_m_s": 13.2, "states_per_eV_and_atom": 0.288}, "RPBE": {"rho_lambda_1e-16_ohm_m2": 8.92, "ballistic_conductance_1e15_S_m2": {"(001)": 0.808, "(110)": 0.866, "(111)": 0.846, "mean over all planes": 0.841}, "area_of_both_spins_per_A2": 34.3, "mean_speed_1e5_m_s": 13.3, "states_per_eV_and_atom": 0.304}, "r²SCAN with spin–orbit coupling": {"rho_lambda_1e-16_ohm_m2": 8.64, "ballistic_conductance_1e15_S_m2": {"(001)": 0.83, "(110)": 0.895, "(111)": 0.876, "mean over all planes": 0.868}, "area_of_both_spins_per_A2": 35.4, "mean_speed_1e5_m_s": 14.0, "states_per_eV_and_atom": 0.278}, "LAK": {"rho_lambda_1e-16_ohm_m2": 8.62, "ballistic_conductance_1e15_S_m2": {"(001)": 0.83, "(110)": 0.896, "(111)": 0.875, "mean over all planes": 0.87}, "area_of_both_spins_per_A2": 35.5, "mean_speed_1e5_m_s": 14.3, "states_per_eV_and_atom": 0.275}, "TASK": {"rho_lambda_1e-16_ohm_m2": 8.69, "ballistic_conductance_1e15_S_m2": {"(001)": 0.822, "(110)": 0.89, "(111)": 0.873, "mean over all planes": 0.863}, "area_of_both_spins_per_A2": 35.2, "mean_speed_1e5_m_s": 15.1, "states_per_eV_and_atom": 0.256}, "HSE06": {"rho_lambda_1e-16_ohm_m2": 8.66, "ballistic_conductance_1e15_S_m2": {"(001)": 0.825, "(110)": 0.892, "(111)": 0.874, "mean over all planes": 0.866}, "area_of_both_spins_per_A2": 35.3, "mean_speed_1e5_m_s": 15.5, "states_per_eV_and_atom": 0.251}}, "mean_rho_lambda": {"range_across_methods_as_percent_of_their_mean": 3.9, "over_copper's_in_the_same_functional": {"r²SCAN": 1.31, "PBEsol": 1.31, "RPBE": 1.29, "r²SCAN with spin–orbit coupling": 1.31, "LAK": 1.31, "TASK": 1.32, "HSE06": 1.32}}, "sheets_in_r²SCAN_at_0_K_with_at_least_1_percent_of_the_area": [{"copies": 1, "form": "open", "percent_of_the_area": 63.0, "mean_speed_1e5_m_s": 14.6}, {"copies": 1, "form": "open", "percent_of_the_area": 26.0, "mean_speed_1e5_m_s": 12.7}, {"copies": 1, "form": "closed, around holes", "percent_of_the_area": 11.0, "mean_speed_1e5_m_s": 14.1}], "percent_of_the_projected_states_within_0.1_eV_of_the_Fermi_level_in_r²SCAN": {"Mg s": 10, "Mg p": 11, "Ag s": 38, "Ag p": 28, "Ag d": 12}, "run_times": ["r²SCAN relaxation of the crystal, with a search for lower electronic states, in the DFT code (4 atoms): 18 s on 32 vCPUs (AMD EPYC).", "PBEsol relaxation of the crystal, with a search for lower electronic states, in the DFT code (4 atoms): 12 s on 32 vCPUs (AMD EPYC).", "RPBE relaxation of the crystal, with a search for lower electronic states, in the DFT code (4 atoms): 15 s on 32 vCPUs (AMD EPYC).", "r²SCAN Fermi surface, in the DFT code (4 atoms): 22 s on 16 vCPUs (Intel Xeon).", "PBEsol Fermi surface, in the DFT code (4 atoms): 8 s on 16 vCPUs (Intel Xeon).", "RPBE Fermi surface, in the DFT code (4 atoms): 5 s on 16 vCPUs (Intel Xeon 6975P-C).", "r²SCAN with spin–orbit coupling Fermi surface, in the DFT code (4 atoms): 16 s on 16 vCPUs (Intel Xeon).", "LAK Fermi surface, in the DFT code (4 atoms): 14 s on 16 vCPUs (AMD EPYC 9755).", "TASK Fermi surface, in the DFT code (4 atoms): 12 s on 16 vCPUs (AMD EPYC 9755).", "HSE06 Fermi surface, in the DFT code (4 atoms): 35 s on 16 vCPUs (Intel Xeon)."]}